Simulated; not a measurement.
{"material": "Pnma K₂SO₄(010) on Pm-3m BaZrO₃(110)", "family": "junctions of semiconductors and insulators", "design": {"substrate": "BaZrO3", "film": "K2SO4", "fit": 1}, "method": "One abrupt interface between two stoichiometric slabs in vacuum, at 0 K, with the film strained to the substrate. Indices are on the axes of each space group's standard setting. Each crystal was relaxed beforehand in r²SCAN+rVV10 in VASP. The learned potential PET-MAD ranked its faces and endings, and with D3 chose the arrangement, and but for magnetic metals and some other magnets set the film's thinning and inner displacements and each slab's far face, which DFT holds as they are. r²SCAN+rVV10 in our DFT code (PAW, 480 eV, dipole correction) relaxed up to 6 Å on each side of the interface, and the same atoms of each slab alone, for up to three pairs of endings. The values are those of the pair with the highest work of separation less the cost of its two cuts, which is the potential's less what the bare slabs gain in DFT. Band edges are those of the unstrained bulk crystals in HSE06, plus any spin–orbit shift from r²SCAN in VASP, lined up by the atoms' potentials in each slab's middle, and followed to the interface along any field there.", "check_against_measurements": {"summary": "The valence offsets were compared with published measurements on 103 pairs, whatever face was measured, and the conduction offsets on 40, many of them derived from measured gaps. They were 0.91 and 0.93 eV off (root mean square). Half of the valence offsets were within 0.38 eV, but 19 missed by over 1 eV, and the worst by 3.9 eV. Sorted afterwards, those with a face that is said to be made neutral by a partly filled plane, or with a warning of a field, did no better than predicting no change, and those with a gap of over 6 eV were about 1.2 eV off. The work and the dipole are unchecked. About a fifth of the library was added after this comparison: most of its magnets, ordered alloys and semimetals, every crystal of over 24 atoms, and those with Pr, Nd or a noble gas.", "properties": {"valence offset": {"bar": "missed, with a mean error in a change of 0.92 eV, against a bar of 0.35 and 1.76 for predicting no change", "least_change_taken_as_resolved": "0.95 eV"}, "conduction offset": {"bar": "missed, with a mean error in a change of 0.70 eV, against a bar of 0.35 and 1.42 for predicting no change", "least_change_taken_as_resolved": "0.95 eV"}}}, "warnings": ["Only those faces of K₂SO₄ that have small cells were tried, so it may have one of lower energy.", "Nothing tests how far the two crystals would react in time, or whether this interface could be grown. Other faces, endings or oxygen contents can give very different values."], "caution": "Some of these results are doubtful; see the notes after them.", "substrate": {"formula": "BaZrO3", "space_group": "Pm-3m", "lattice_lengths_A": [4.195, 4.195, 4.195], "face": "(110)", "cells_in_the_ending": 1, "outer_planes_before_relaxing": "O, BaZrO at 1.5 Å, O₂ at 3.0 Å (the cut goes through a plane of O₂, and leaves it partly filled, with O)", "on_the_relaxed_bare_face": "each element's outermost atom lies at a depth of 0.0 Å for O, 1.0 Å for Ba and 1.1 Å for Zr", "hse06_gap_eV": 4.68, "r2scan_rvv10_gap_without_spin_orbit_coupling_eV": 3.74, "spin_orbit_coupling_included": true, "bare_ionisation_energy_eV": 7.01, "bare_electron_affinity_eV": 2.33}, "film": {"formula": "K2SO4", "space_group": "Pnma", "lattice_lengths_A": [7.375, 5.676, 9.922], "face": "(010)", "cells_in_the_ending": 1, "outer_planes_before_relaxing": "O₂, K₄S₂O₄ at 1.2 Å, O₂ at 2.4 Å, O₂ at 2.8 Å", "on_the_relaxed_bare_face": "each element's outermost atom lies at a depth of 0.0 Å for O, 1.0 Å for K and 1.2 Å for S", "note": "The lattice lengths are the unstrained crystal's, and the bare levels the strained film's.", "hse06_gap_eV": 7.58, "r2scan_rvv10_gap_without_spin_orbit_coupling_eV": 6.41, "spin_orbit_coupling_included": false, "bare_ionisation_energy_eV": 7.54, "bare_electron_affinity_eV": -0.04}, "fit": "1 cell of K₂SO₄(010) on 3 of BaZrO₃(110), with [100] along [1-11], in 74.7 Å² and 203 atoms; the film is strained by +3.6% and −1.5% in the plane and −0.6% along its normal", "values": {"valence_offset_eV": -1.22, "conduction_offset_eV": 1.68, "work_of_separation_J_per_m2": 1.03, "shortest_distance_across_A": 2.3, "interface_dipole_eV": -0.69, "alignment": "straddling (type I), with the lower conduction edge in BaZrO₃ and the higher valence edge in BaZrO₃"}, "standard_errors": {}, "definitions": {"valence_offset_eV": "The film's valence edge less the substrate's.", "conduction_offset_eV": "The film's conduction edge less the substrate's.", "work_of_separation_J_per_m2": "The energy to part the interface into two relaxed slabs, with the film still strained.", "shortest_distance_across_A": "The shortest distance between an atom of the substrate and one of the film.", "interface_dipole_eV": "How far joining raises the film's levels against the substrate's, from where a common vacuum level puts them."}, "search": ["the learned potential PET-MAD, with D3's dispersion, relaxed 32 placings, and has a work of separation of 1.10 J/m² for this one", "BaZrO₃ ends, before relaxing and in one cell of its face, in O, BaZrO at 1.5 Å, O₂ at 3.0 Å (the cut goes through a plane of O₂, and leaves it partly filled, with O)", "K₂SO₄ ends, before relaxing and in one cell of its face, in O₂, K₄S₂O₄ at 1.2 Å, O₂ at 2.4 Å, O₂ at 2.8 Å"], "other_endings": [], "bonding": "shortest distance across 2.30 Å (O–Zr, the film's atom first); contacts within 1.17 times their covalent radii and 0.7 Å of both atoms' shortest: O–Zr 2.7 per nm² at 2.30–2.34 Å, K–O 9.4 per nm² at 2.66–3.06 Å, O–Ba 5.4 per nm² at 2.81–3.29 Å", "structure": {"cell_A": [[4.195, 5.932, 0.0], [-8.389, 5.932, 0.0], [0.0, 0.0, 53.76]], "symbols": "O Ba Zr O O O Ba Zr O O O Ba Zr O O O Ba Zr O O O Ba Zr O O O Ba Zr O O O Ba Zr O O O Ba Zr O O O Ba Zr O O O Ba Zr O O O Ba Zr O O O Ba Zr O O O Ba Zr O O O Ba Zr O O O Ba Zr O O O Ba Zr O O O Ba Zr O O O Ba Zr O O O Ba Zr O O O Ba Zr O O O Ba Zr O O O O K K K K S S O O O O O O O O K K K K S S O O O O O O O O K K K K S S O O O O O O O O K K K K S S O O O O O O O O K K K K S S O O O O O O O O K K K K S S O O O O O O O O K K K K S S O O O O O O", "substrate_atoms": 105, "positions_from_the_learned_potential_A": [[-6.29, 4.79, 6.78], [-4.19, 5.99, 7.78], [-2.1, 9.12, 7.85], [-4.19, 8.73, 7.72], [-2.1, 7.27, 9.17], [-2.1, 10.19, 9.5], [-4.19, 8.91, 10.83], [-2.1, 5.97, 10.78], [-4.19, 5.91, 10.78], [-6.29, 4.45, 12.28], [-2.1, 7.42, 12.28], [-4.19, 5.93, 13.76], [-2.1, 8.9, 13.76], [-4.19, 8.9, 13.76], [-2.1, 7.42, 15.24], [-6.29, 4.45, 15.24], [-4.19, 8.9, 16.73], [-2.1, 5.93, 16.73], [-4.19, 5.93, 16.73], [-6.29, 4.45, 18.21], [-2.1, 7.42, 18.21], [-4.19, 5.93, 19.69], [-2.1, 8.9, 19.69], [-4.19, 8.9, 19.69], [-2.1, 7.42, 21.18], [-6.29, 4.45, 21.18], [-4.21, 8.92, 22.7], [-2.11, 5.98, 22.65], [-4.19, 5.9, 22.62], [-2.08, 10.24, 23.99], [-2.15, 7.26, 24.25], [-4.19, 6.09, 25.73], [-2.06, 9.05, 25.65], [-4.21, 8.96, 25.62], [-6.04, 4.62, 26.8], [2.1, 4.79, 6.78], [0.0, 0.05, 7.78], [2.1, 3.19, 7.85], [0.0, 2.8, 7.72], [-6.29, 7.27, 9.17], [2.1, 4.26, 9.5], [0.0, 2.97, 10.83], [-6.29, 5.97, 10.78], [-4.19, 11.85, 10.78], [2.1, 4.45, 12.28], [-6.29, 7.42, 12.28], [0.0, 0.0, 13.76], [2.1, 2.97, 13.76], [-0.0, 2.97, 13.76], [-6.29, 7.42, 15.24], [2.1, 4.45, 15.24], [-0.0, 2.97, 16.73], [-6.29, 5.93, 16.73], [0.0, 0.0, 16.73], [2.1, 4.45, 18.21], [-6.29, 7.42, 18.21], [0.0, 0.0, 19.69], [2.1, 2.97, 19.69], [-0.0, 2.97, 19.69], [-6.29, 7.42, 21.18], [2.1, 4.45, 21.18], [0.03, 2.96, 22.63], [-6.28, 5.95, 22.69], [-4.19, 11.84, 22.66], [2.0, 4.29, 24.01], [-6.26, 7.31, 24.25], [-8.29, 5.94, 25.63], [2.06, 3.17, 25.69], [-0.03, 2.78, 25.7], [2.02, 4.76, 26.84], [-2.09, 4.79, 6.78], [0.0, 5.99, 7.78], [-2.1, 3.19, 7.85], [0.0, 8.73, 7.72], [2.1, 7.27, 9.17], [-2.1, 4.26, 9.5], [-4.19, 2.97, 10.83], [2.1, 5.97, 10.78], [0.0, 5.91, 10.78], [-2.1, 4.45, 12.28], [-2.1, 1.48, 12.28], [-0.0, 5.93, 13.76], [-2.1, 2.97, 13.76], [-4.19, 2.97, 13.76], [-2.1, 1.48, 15.24], [-2.1, 4.45, 15.24], [-4.19, 2.97, 16.73], [2.1, 5.93, 16.73], [-0.0, 5.93, 16.73], [-2.1, 4.45, 18.21], [-2.1, 1.48, 18.21], [-0.0, 5.93, 19.69], [-2.1, 2.97, 19.69], [-4.19, 2.97, 19.69], [-2.1, 1.48, 21.18], [-2.1, 4.45, 21.18], [-4.22, 3.0, 22.63], [2.09, 5.94, 22.69], [-0.0, 5.96, 22.65], [-2.05, 4.32, 23.98], [2.14, 7.19, 24.33], [-0.06, 5.99, 25.61], [-2.11, 3.11, 25.52], [0.03, 8.66, 25.55], [-2.15, 4.44, 26.92], [-1.8, 8.49, 46.97], [-5.89, 6.92, 46.98], [-0.4, 4.56, 45.64], [2.53, 6.94, 45.64], [-4.5, 4.67, 45.99], [-4.4, 9.04, 45.98], [-6.78, 6.84, 45.82], [-1.58, 7.61, 45.82], [0.73, 2.12, 45.75], [-0.15, 7.19, 45.74], [-7.63, 5.62, 45.86], [-2.45, 6.41, 45.87], [-5.95, 6.8, 44.57], [-1.9, 8.38, 44.57], [1.79, 4.83, 44.22], [-2.14, 3.16, 44.22], [-3.69, 7.08, 42.98], [-6.58, 4.68, 42.98], [0.08, 7.28, 42.94], [0.73, 2.37, 42.94], [2.64, 4.88, 43.0], [-2.37, 3.97, 43.0], [-4.86, 9.62, 42.99], [-3.79, 4.41, 42.98], [3.42, 6.13, 42.99], [-1.46, 5.13, 42.99], [-2.12, 3.13, 41.8], [1.76, 4.83, 41.8], [-2.02, 8.49, 41.33], [-5.83, 6.73, 41.34], [-0.4, 4.55, 40.14], [2.52, 6.91, 40.14], [-4.19, 4.36, 40.14], [-4.77, 9.22, 40.14], [-6.69, 6.7, 40.14], [-1.75, 7.65, 40.14], [0.82, 1.98, 40.13], [-0.32, 7.23, 40.14], [-7.5, 5.47, 40.14], [-2.61, 6.45, 40.14], [-5.83, 6.73, 38.93], [-2.02, 8.47, 38.93], [1.74, 4.86, 38.52], [-2.08, 3.11, 38.52], [-3.69, 7.04, 37.31], [-6.61, 4.68, 37.31], [0.1, 7.23, 37.31], [0.68, 2.37, 37.32], [2.6, 4.88, 37.32], [-2.35, 3.94, 37.32], [-4.92, 9.6, 37.32], [-3.78, 4.35, 37.31], [3.41, 6.12, 37.32], [-1.48, 5.13, 37.32], [-2.07, 3.11, 36.12], [1.74, 4.86, 36.11], [-2.02, 8.49, 35.69], [-5.83, 6.73, 35.7], [-0.4, 4.55, 34.49], [2.52, 6.91, 34.49], [-4.19, 4.36, 34.49], [-4.77, 9.22, 34.49], [-6.69, 6.7, 34.49], [-1.75, 7.65, 34.49], [0.82, 1.98, 34.49], [-0.32, 7.23, 34.49], [-7.5, 5.47, 34.49], [-2.61, 6.45, 34.5], [-5.83, 6.73, 33.29], [-2.02, 8.47, 33.29], [1.88, 4.88, 32.87], [-2.22, 2.99, 32.88], [-3.75, 7.11, 31.59], [-6.54, 4.7, 31.62], [0.06, 7.17, 31.69], [0.62, 2.53, 31.83], [2.69, 4.96, 31.62], [-2.36, 3.9, 31.71], [-4.89, 9.64, 31.5], [-3.74, 4.44, 31.68], [3.59, 6.13, 31.65], [-1.35, 4.96, 31.81], [-2.14, 3.11, 30.46], [1.76, 5.06, 30.46], [-2.06, 8.61, 29.59], [-5.71, 6.47, 29.52], [-0.31, 4.47, 28.86], [2.39, 7.04, 28.89], [-4.14, 4.27, 28.78], [-4.52, 9.53, 28.64], [-6.75, 7.07, 28.66], [-1.77, 7.41, 28.77], [1.08, 2.34, 29.28], [-0.3, 7.23, 28.65], [-7.84, 6.11, 28.38], [-2.4, 6.24, 29.39], [-6.11, 7.49, 27.35], [-2.34, 7.59, 27.38]], "relaxed_positions_A": [[-6.29, 4.79, 6.78], [-4.19, 5.99, 7.78], [-2.1, 9.12, 7.85], [-4.19, 8.73, 7.72], [-2.1, 7.27, 9.17], [-2.1, 10.19, 9.5], [-4.19, 8.91, 10.83], [-2.1, 5.97, 10.78], [-4.19, 5.91, 10.78], [-6.29, 4.45, 12.28], [-2.1, 7.42, 12.28], [-4.19, 5.93, 13.76], [-2.1, 8.9, 13.76], [-4.19, 8.9, 13.76], [-2.1, 7.42, 15.24], [-6.29, 4.45, 15.24], [-4.19, 8.9, 16.73], [-2.1, 5.93, 16.73], [-4.19, 5.93, 16.73], [-6.29, 4.45, 18.21], [-2.1, 7.42, 18.21], [-4.19, 5.93, 19.69], [-2.1, 8.9, 19.69], [-4.19, 8.9, 19.69], [-2.1, 7.42, 21.18], [-6.29, 4.45, 21.18], [-4.21, 8.91, 22.7], [-2.11, 5.97, 22.64], [-4.19, 5.91, 22.64], [-2.07, 10.25, 24.01], [-2.14, 7.27, 24.25], [-4.2, 6.06, 25.7], [-2.06, 9.04, 25.64], [-4.22, 8.94, 25.62], [-6.06, 4.59, 26.81], [2.1, 4.79, 6.78], [0.0, 0.05, 7.78], [2.1, 3.19, 7.85], [0.0, 2.8, 7.72], [-6.29, 7.27, 9.17], [2.1, 4.26, 9.5], [0.0, 2.97, 10.83], [-6.29, 5.97, 10.78], [-4.19, 11.85, 10.78], [2.1, 4.45, 12.28], [-6.29, 7.42, 12.28], [0.0, 0.0, 13.76], [2.1, 2.97, 13.76], [0.0, 2.97, 13.76], [-6.29, 7.42, 15.24], [2.1, 4.45, 15.24], [0.0, 2.97, 16.73], [-6.29, 5.93, 16.73], [0.0, 0.0, 16.73], [2.1, 4.45, 18.21], [-6.29, 7.42, 18.21], [0.0, 0.0, 19.69], [2.1, 2.97, 19.69], [0.0, 2.97, 19.69], [-6.29, 7.42, 21.18], [2.1, 4.45, 21.18], [0.03, 2.96, 22.62], [-6.28, 5.95, 22.68], [-4.19, 11.84, 22.67], [1.99, 4.3, 24.02], [-6.27, 7.32, 24.25], [-8.28, 5.93, 25.62], [2.06, 3.16, 25.68], [-0.02, 2.77, 25.74], [2.04, 4.75, 26.85], [-2.09, 4.79, 6.78], [0.0, 5.99, 7.78], [-2.1, 3.19, 7.85], [0.0, 8.73, 7.72], [2.1, 7.27, 9.17], [-2.1, 4.26, 9.5], [-4.19, 2.97, 10.83], [2.1, 5.97, 10.78], [0.0, 5.91, 10.78], [-2.1, 4.45, 12.28], [-2.1, 1.48, 12.28], [0.0, 5.93, 13.76], [-2.1, 2.97, 13.76], [-4.19, 2.97, 13.76], [-2.1, 1.48, 15.24], [-2.1, 4.45, 15.24], [-4.19, 2.97, 16.73], [2.1, 5.93, 16.73], [0.0, 5.93, 16.73], [-2.1, 4.45, 18.21], [-2.1, 1.48, 18.21], [0.0, 5.93, 19.69], [-2.1, 2.97, 19.69], [-4.19, 2.97, 19.69], [-2.1, 1.48, 21.18], [-2.1, 4.45, 21.18], [-4.22, 2.99, 22.62], [2.1, 5.94, 22.68], [-0.0, 5.97, 22.66], [-2.04, 4.32, 23.99], [2.14, 7.2, 24.32], [-0.06, 5.97, 25.58], [-2.1, 3.1, 25.51], [0.03, 8.64, 25.57], [-2.15, 4.45, 26.9], [-1.81, 8.46, 46.94], [-5.9, 6.89, 46.95], [-0.41, 4.53, 45.61], [2.52, 6.91, 45.61], [-4.51, 4.64, 45.96], [-4.41, 9.01, 45.95], [-6.79, 6.81, 45.79], [-1.59, 7.58, 45.79], [0.72, 2.09, 45.72], [-0.16, 7.16, 45.71], [-7.64, 5.6, 45.83], [-2.45, 6.38, 45.84], [-5.96, 6.77, 44.54], [-1.91, 8.36, 44.54], [1.78, 4.8, 44.19], [-2.15, 3.13, 44.19], [-3.7, 7.05, 42.95], [-6.59, 4.65, 42.95], [0.07, 7.25, 42.91], [0.72, 2.34, 42.91], [2.63, 4.85, 42.97], [-2.38, 3.94, 42.97], [-4.87, 9.59, 42.96], [-3.8, 4.38, 42.95], [3.41, 6.1, 42.96], [-1.47, 5.1, 42.96], [-2.13, 3.1, 41.77], [1.75, 4.8, 41.77], [-2.03, 8.46, 41.3], [-5.84, 6.7, 41.31], [-0.41, 4.52, 40.11], [2.51, 6.88, 40.11], [-4.2, 4.33, 40.11], [-4.78, 9.19, 40.11], [-6.7, 6.67, 40.11], [-1.76, 7.62, 40.11], [0.81, 1.95, 40.1], [-0.32, 7.2, 40.11], [-7.51, 5.44, 40.11], [-2.62, 6.43, 40.11], [-5.84, 6.7, 38.9], [-2.03, 8.44, 38.9], [1.73, 4.83, 38.49], [-2.08, 3.08, 38.49], [-3.7, 7.01, 37.28], [-6.62, 4.66, 37.28], [0.09, 7.21, 37.28], [0.67, 2.34, 37.29], [2.59, 4.86, 37.29], [-2.35, 3.91, 37.29], [-4.93, 9.58, 37.29], [-3.78, 4.32, 37.28], [3.4, 6.09, 37.29], [-1.49, 5.1, 37.29], [-2.08, 3.08, 36.09], [1.73, 4.83, 36.08], [-2.03, 8.46, 35.66], [-5.84, 6.7, 35.67], [-0.41, 4.52, 34.46], [2.51, 6.88, 34.46], [-4.2, 4.33, 34.46], [-4.78, 9.19, 34.46], [-6.7, 6.67, 34.46], [-1.76, 7.62, 34.46], [0.81, 1.95, 34.46], [-0.32, 7.2, 34.46], [-7.51, 5.44, 34.46], [-2.62, 6.43, 34.47], [-5.84, 6.7, 33.26], [-2.03, 8.44, 33.26], [1.88, 4.83, 32.88], [-2.24, 2.97, 32.88], [-3.77, 7.1, 31.54], [-6.54, 4.67, 31.56], [0.04, 7.15, 31.63], [0.61, 2.51, 31.8], [2.68, 4.94, 31.63], [-2.36, 3.87, 31.7], [-4.9, 9.63, 31.48], [-3.74, 4.42, 31.66], [3.58, 6.11, 31.69], [-1.35, 4.93, 31.82], [-2.13, 3.08, 30.46], [1.75, 5.07, 30.48], [-2.03, 8.58, 29.61], [-5.7, 6.44, 29.51], [-0.29, 4.43, 28.8], [2.36, 6.99, 28.84], [-4.13, 4.25, 28.73], [-4.47, 9.53, 28.58], [-6.73, 7.06, 28.66], [-1.77, 7.38, 28.77], [1.13, 2.34, 29.29], [-0.3, 7.2, 28.62], [-7.84, 6.13, 28.38], [-2.38, 6.21, 29.39], [-6.09, 7.47, 27.35], [-2.35, 7.58, 27.4]], "largest_force_eV_per_A": 0.034}, "notes_on_the_results": {"warnings": ["BaZrO₃'s bare levels, and so the dipole, are those of its partly filled plane, and may be far from a real surface's. So may the line-up, where the crystals hardly bond."]}, "run_times": ["structure search with the learned potential PET-MAD and D3 (203 atoms): 739 s on 16 vCPUs (AMD EPYC).", "r²SCAN+rVV10 potentials and edges of a bulk crystal in our DFT code, 2 runs (5 to 28 atoms): 5 to 11 s each on 16 vCPUs (AMD EPYC).", "HSE06 band edges of a bulk crystal in our DFT code (5 atoms): 5 s on 16 vCPUs (AMD EPYC).", "HSE06 band edges of a bulk crystal in our DFT code (28 atoms): 6 s on 60 vCPUs (AMD EPYC).", "r²SCAN+rVV10 relaxation of a slab in our DFT code, 3 runs (98 to 203 atoms): 71 to 535 s each on 16 vCPUs (Intel Xeon).", "r²SCAN+rVV10 single point of a slab in our DFT code, 3 runs (98 to 203 atoms): 57 to 241 s each on 16 vCPUs (Intel Xeon)."]}